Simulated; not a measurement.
{"property": "energy of a planar fault", "host": "CdSe", "host_structure": "zinc-blende", "fault": "antiphase boundary on (1 1 2)", "series": ["The antiphase boundary on (1 1 2) in zinc-blende crystals", "Planar faults in zinc-blende CdSe"], "definition": "The energy is the excess over the perfect crystal, for each unit of the fault's area. The two elements change places across the boundary, so that as built like atoms bond, as many of each. The cell's two boundaries aren't equivalent, and the energy is their mean.", "method": "r²SCAN, with plane waves and PAW, in a periodic cell with no vacuum. The learned potential PET-MAD relaxed 4 shaken starts. None of those settled as this fault. r²SCAN relaxed the ideal structure and a shake of the best, with the atoms and the cell's third vector free. No atom was added or removed.", "known_errors": "Boundaries of this sort haven't been checked against measurements. Cells half as long again moved 14 faults' energies by 1.2 mJ/m² (0.5%) on average, and at most by 9 (2.5%). A search with about three times the starts changed none of 19 boundaries drawn at random.", "fault_energy_mJ_per_m2": null, "no_result": "It isn't stable in r²SCAN in this cell: it slid to another structure, or to the perfect crystal.", "starts_on_the_coarser_mesh_r2SCAN": [{"start": "the ideal structure", "atoms": 96, "energy_mJ_per_m2": 1565, "sideways_move_from_the_ideal_ang": 1.01}, {"start": "a shake of the best", "atoms": 96, "energy_mJ_per_m2": 1372, "sideways_move_from_the_ideal_ang": 3.17, "ended": "as another structure"}], "perfect_crystal_r2SCAN": {"space_group": "F-43m (216)", "unstrained_cell_to_which_the_indices_refer": {"a_ang": 6.133, "b_ang": 6.133, "c_ang": 6.133, "alpha": 90.0, "beta": 90.0, "gamma": 90.0}, "bulk_modulus_at_fixed_shape_and_sites_GPa": 52, "unstrained_gap_eV": 1.05, "atoms": [{"element": "Cd", "neighbours_ang": "4 Se at 2.656", "bader_charge_e": 0.82}, {"element": "Se", "neighbours_ang": "4 Cd at 2.656", "bader_charge_e": -0.82}]}, "run_times": ["r²SCAN relaxation of the perfect crystal, in the DFT code (2 atoms): 11 s on 8 vCPUs (AMD EPYC).", "a search of a boundary's structures on the learned potential PET-MAD (96 atoms): 51 s on 16 vCPUs (Intel Xeon).", "r²SCAN relaxation of a fault, with single points of it and of the perfect crystal, in the DFT code (96 atoms): 16,431 s on 16 vCPUs (Intel Xeon)."]}